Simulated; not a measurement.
{"material": "P6₃/m Ca₅P₃O₁₂F(11-20) on P4₂/mnm SnO₂(110)", "family": "junctions of semiconductors and insulators", "design": {"substrate": "SnO2", "film": "Ca5P3O12F", "fit": 1}, "method": "One abrupt interface between two stoichiometric slabs in vacuum, at 0 K, with the film strained to the substrate. Indices are on the axes of each space group's standard setting. Each crystal was relaxed beforehand in r²SCAN+rVV10 in VASP. The learned potential PET-MAD ranked its faces and endings, and with D3 chose the arrangement, and but for magnetic metals and some other magnets set the film's thinning and inner displacements and each slab's far face, which DFT holds as they are. r²SCAN+rVV10 in our DFT code (PAW, 480 eV, dipole correction) relaxed up to 6 Å on each side of the interface, and the same atoms of each slab alone, for up to three pairs of endings. The values are those of the pair with the highest work of separation less the cost of its two cuts, which is the potential's less what the bare slabs gain in DFT. Band edges are those of the unstrained bulk crystals in HSE06, plus any spin–orbit shift from r²SCAN in VASP, lined up by the atoms' potentials in each slab's middle, and followed to the interface along any field there.", "check_against_measurements": {"summary": "The valence offsets were compared with published measurements on 103 pairs, whatever face was measured, and the conduction offsets on 40, many of them derived from measured gaps. They were 0.91 and 0.93 eV off (root mean square). Half of the valence offsets were within 0.38 eV, but 19 missed by over 1 eV, and the worst by 3.9 eV. Sorted afterwards, those with a face that is said to be made neutral by a partly filled plane, or with a warning of a field, did no better than predicting no change, and those with a gap of over 6 eV were about 1.2 eV off. The work and the dipole are unchecked. About a fifth of the library was added after this comparison: most of its magnets, ordered alloys and semimetals, every crystal of over 24 atoms, and those with Pr, Nd or a noble gas.", "properties": {"valence offset": {"bar": "missed, with a mean error in a change of 0.92 eV, against a bar of 0.35 and 1.76 for predicting no change", "least_change_taken_as_resolved": "0.95 eV"}, "conduction offset": {"bar": "missed, with a mean error in a change of 0.70 eV, against a bar of 0.35 and 1.42 for predicting no change", "least_change_taken_as_resolved": "0.95 eV"}}}, "warnings": ["Only those faces of Ca₅P₃O₁₂F that have small cells were tried, so it may have one of lower energy.", "Nothing tests how far the two crystals would react in time, or whether this interface could be grown. Other faces, endings or oxygen contents can give very different values."], "caution": "Some of these results are doubtful; see the notes after them.", "substrate": {"formula": "SnO2", "space_group": "P4_2/mnm", "lattice_lengths_A": [4.752, 4.752, 3.205], "face": "(110)", "cells_in_the_ending": 1, "outer_planes_before_relaxing": "O, Sn₂O₂ at 1.3 Å, O at 2.6 Å", "on_the_relaxed_bare_face": "each element's outermost atom lies at a depth of 0.0 Å for O and 1.2 Å for Sn", "hse06_gap_eV": 2.85, "r2scan_rvv10_gap_without_spin_orbit_coupling_eV": 1.75, "spin_orbit_coupling_included": true, "bare_ionisation_energy_eV": 9.12, "bare_electron_affinity_eV": 6.27}, "film": {"formula": "Ca5P3O12F", "space_group": "P6_3/m", "lattice_lengths_A": [9.32, 9.32, 6.859], "face": "(11-20)", "cells_in_the_ending": 1, "outer_planes_before_relaxing": "Ca₂OF, O₄ at 1.1 Å, Ca₂PO at 1.4 Å, PO₂ at 1.9 Å (the cut goes through a plane of Ca₄O₂F₂, and leaves it partly filled, with Ca₂OF)", "on_the_relaxed_bare_face": "each element's outermost atom lies at a depth of 0.0 Å for O, 0.6 Å for F, 0.7 Å for Ca and 1.3 Å for P", "note": "The lattice lengths are the unstrained crystal's, and the bare levels the strained film's.", "hse06_gap_eV": 7.54, "r2scan_rvv10_gap_without_spin_orbit_coupling_eV": 6.38, "spin_orbit_coupling_included": false, "bare_ionisation_energy_eV": 7.03, "bare_electron_affinity_eV": -0.51}, "fit": "1 cell of Ca₅P₃O₁₂F(11-20) on 5 of SnO₂(110), with [0001] along [1-10], in 107.7 Å² and 348 atoms; the film is strained by −0.7% and −2.0% in the plane and +1.3% along its normal", "values": {"valence_offset_eV": -0.36, "conduction_offset_eV": 4.33, "work_of_separation_J_per_m2": 1.52, "shortest_distance_across_A": 2.03, "interface_dipole_eV": -2.45, "alignment": "straddling (type I), with the lower conduction edge in SnO₂ and the higher valence edge in SnO₂"}, "standard_errors": {}, "definitions": {"valence_offset_eV": "The film's valence edge less the substrate's.", "conduction_offset_eV": "The film's conduction edge less the substrate's.", "work_of_separation_J_per_m2": "The energy to part the interface into two relaxed slabs, with the film still strained.", "shortest_distance_across_A": "The shortest distance between an atom of the substrate and one of the film.", "interface_dipole_eV": "How far joining raises the film's levels against the substrate's, from where a common vacuum level puts them."}, "search": ["the learned potential PET-MAD, with D3's dispersion, relaxed 32 placings, and has a work of separation of 1.49 J/m² for this one", "SnO₂ ends, before relaxing and in one cell of its face, in O, Sn₂O₂ at 1.3 Å, O at 2.6 Å", "Ca₅P₃O₁₂F ends, before relaxing and in one cell of its face, in Ca₂OF, O₄ at 1.1 Å, Ca₂PO at 1.4 Å, PO₂ at 1.9 Å (the cut goes through a plane of Ca₄O₂F₂, and leaves it partly filled, with Ca₂OF)"], "other_endings": [], "bonding": "shortest distance across 2.03 Å (F–Sn, the film's atom first); contacts within 1.17 times their covalent radii and 0.7 Å of both atoms' shortest: F–Sn 0.9 per nm² at 2.03 Å, O–Sn 3.7 per nm² at 2.05–2.24 Å, Ca–O 7.4 per nm² at 2.22–2.70 Å", "structure": {"cell_A": [[0.0, 6.72, 0.0], [-16.024, 0.0, 0.0], [0.0, 0.0, 53.76]], "symbols": "O Sn Sn O O O O Sn Sn O O O O Sn Sn O O O O Sn Sn O O O O Sn Sn O O O O Sn Sn O O O O Sn Sn O O O O Sn Sn O O O O Sn Sn O O O O Sn Sn O O O O Sn Sn O O O O Sn Sn O O O O Sn Sn O O O O Sn Sn O O O O Sn Sn O O O O Sn Sn O O O O Sn Sn O O O O Sn Sn O O O O Sn Sn O O O O Sn Sn O O O O Sn Sn O O O O Sn Sn O O O O Sn Sn O O O O Sn Sn O O O O Sn Sn O O O O Sn Sn O O O O Sn Sn O O O O Sn Sn O O O O Sn Sn O O O O Sn Sn O O O O Ca Ca F O O O O P Ca Ca O P O O O O O O P Ca Ca P O O O O O O P O Ca Ca P O O O O O Ca Ca Ca Ca F F O O O O O P Ca Ca O P O O O O O O P Ca Ca P O O O O O O P O Ca Ca P O O O O O Ca Ca Ca Ca F F O O O O O P Ca Ca O P O O O O O O P Ca Ca P O O O O O O P O Ca Ca P O O O O O Ca Ca Ca Ca F F O O O O O P Ca Ca O P O O O O O O P Ca Ca P O O O O O O P O Ca Ca P O O O O Ca Ca F O", "substrate_atoms": 180, "positions_from_the_learned_potential_A": [[-12.82, 0.0, 7.2], [-12.82, 3.36, 8.63], [-11.22, 6.72, 8.36], [-11.22, 2.11, 8.37], [-11.22, 4.6, 8.37], [-12.82, 6.72, 9.81], [-12.82, 3.36, 10.63], [-12.82, 6.72, 11.86], [-11.22, 3.36, 11.95], [-11.22, 5.4, 11.9], [-11.22, 1.31, 11.9], [-12.82, 3.36, 13.2], [-12.82, 0.0, 13.95], [-12.82, 3.36, 15.26], [-11.22, 0.0, 15.26], [-11.22, 2.05, 15.26], [-11.22, 4.67, 15.26], [-12.82, 0.0, 16.56], [-12.82, 3.36, 17.31], [-12.82, 0.0, 18.62], [-11.22, 3.36, 18.62], [-11.22, 5.41, 18.62], [-11.22, 1.31, 18.62], [-12.82, 3.36, 19.92], [-12.82, 0.0, 20.67], [-12.82, 3.36, 21.96], [-11.23, 6.71, 21.97], [-11.23, 2.05, 21.98], [-11.22, 4.66, 21.97], [-12.81, 6.7, 23.33], [-12.83, 3.37, 24.0], [-12.82, 6.7, 25.42], [-11.24, 3.27, 25.3], [-11.19, 5.41, 25.52], [-11.2, 1.23, 25.45], [-12.85, 3.45, 26.6], [-9.62, 0.0, 7.2], [-9.62, 3.36, 8.63], [-8.01, 6.72, 8.36], [-8.01, 2.11, 8.37], [-8.01, 4.6, 8.37], [-9.61, 6.72, 9.81], [-9.62, 3.36, 10.63], [-9.61, 6.72, 11.86], [-8.01, 3.36, 11.95], [-8.01, 5.4, 11.9], [-8.01, 1.31, 11.9], [-9.61, 3.36, 13.2], [-9.61, 0.0, 13.95], [-9.61, 3.36, 15.26], [-8.01, 0.0, 15.26], [-8.01, 2.05, 15.26], [-8.01, 4.67, 15.26], [-9.61, 0.0, 16.56], [-9.61, 3.36, 17.31], [-9.61, 0.0, 18.62], [-8.01, 3.36, 18.62], [-8.01, 5.41, 18.62], [-8.01, 1.31, 18.62], [-9.61, 3.36, 19.92], [-9.61, 0.0, 20.67], [-9.62, 3.35, 21.96], [-8.02, 6.71, 21.95], [-8.02, 2.04, 21.96], [-8.03, 4.66, 21.96], [-9.64, 6.71, 23.27], [-9.64, 3.34, 24.01], [-9.58, 6.7, 25.31], [-8.04, 3.37, 25.36], [-8.01, 5.42, 25.21], [-8.04, 1.3, 25.28], [-9.66, 3.4, 26.63], [-6.41, 0.0, 7.2], [-6.41, 3.36, 8.63], [-4.81, 6.72, 8.36], [-4.81, 2.11, 8.37], [-4.81, 4.6, 8.37], [-6.41, 6.72, 9.81], [-6.41, 3.36, 10.63], [-6.41, 6.72, 11.86], [-4.81, 3.36, 11.95], [-4.81, 5.4, 11.9], [-4.81, 1.31, 11.9], [-6.41, 3.36, 13.2], [-6.41, 0.0, 13.95], [-6.41, 3.36, 15.26], [-4.81, 0.0, 15.26], [-4.81, 2.05, 15.26], [-4.81, 4.67, 15.26], [-6.41, 0.0, 16.56], [-6.41, 3.36, 17.31], [-6.41, 0.0, 18.62], [-4.81, 3.36, 18.62], [-4.81, 5.41, 18.62], [-4.81, 1.31, 18.62], [-6.41, 3.36, 19.92], [-6.41, 0.0, 20.67], [-6.41, 3.36, 21.95], [-4.79, 0.0, 21.97], [-4.8, 2.06, 21.98], [-4.81, 4.67, 21.95], [-6.4, 6.7, 23.25], [-6.43, 3.38, 23.97], [-6.42, 0.02, 25.26], [-4.81, 3.32, 25.22], [-4.78, 5.45, 25.6], [-4.82, 1.27, 25.3], [-6.4, 3.36, 26.52], [-3.21, 0.0, 7.2], [-3.21, 3.36, 8.63], [-1.6, 6.72, 8.36], [-1.6, 2.11, 8.37], [-1.6, 4.6, 8.37], [-3.2, 6.72, 9.81], [-3.21, 3.36, 10.63], [-3.2, 6.72, 11.86], [-1.6, 3.36, 11.95], [-1.6, 5.4, 11.9], [-1.6, 1.31, 11.9], [-3.2, 3.36, 13.2], [-3.2, 0.0, 13.95], [-3.2, 3.36, 15.26], [-1.6, 0.0, 15.26], [-1.6, 2.05, 15.26], [-1.6, 4.67, 15.26], [-3.2, 0.0, 16.56], [-3.2, 3.36, 17.31], [-3.2, 0.0, 18.62], [-1.6, 3.36, 18.62], [-1.6, 5.41, 18.62], [-1.6, 1.31, 18.62], [-3.2, 3.36, 19.92], [-3.2, 0.0, 20.67], [-3.2, 3.38, 21.95], [-1.6, 0.01, 22.0], [-1.6, 2.06, 21.98], [-1.59, 4.67, 21.96], [-3.21, 6.7, 23.33], [-3.19, 3.44, 23.97], [-3.18, 0.08, 25.44], [-1.6, 3.43, 25.34], [-1.6, 5.49, 25.48], [-1.59, 1.35, 25.3], [-3.25, 3.28, 26.53], [-0.0, 0.0, 7.2], [-0.0, 3.36, 8.63], [-14.42, 6.72, 8.36], [-14.42, 2.11, 8.37], [-14.42, 4.6, 8.37], [-16.02, 6.72, 9.81], [-0.0, 3.36, 10.63], [-0.0, 6.72, 11.86], [-14.42, 3.36, 11.95], [-14.42, 5.4, 11.9], [-14.42, 1.31, 11.9], [0.0, 3.36, 13.2], [0.0, 0.0, 13.95], [0.0, 3.36, 15.26], [-14.42, 0.0, 15.26], [-14.42, 2.05, 15.26], [-14.42, 4.67, 15.26], [0.0, 0.0, 16.56], [0.0, 3.36, 17.31], [0.0, 0.0, 18.62], [-14.42, 3.36, 18.62], [-14.42, 5.41, 18.62], [-14.42, 1.31, 18.62], [0.0, 3.36, 19.92], [0.0, 0.0, 20.67], [-0.0, 3.37, 21.96], [-14.42, 6.72, 21.99], [-14.43, 2.05, 21.99], [-14.42, 4.67, 21.98], [-16.01, 0.01, 23.31], [-0.0, 3.42, 24.02], [-16.02, 0.07, 25.38], [-14.44, 3.4, 25.33], [-14.44, 5.47, 25.44], [-14.38, 1.32, 25.46], [-0.0, 3.34, 26.7], [-9.03, 2.98, 46.56], [-5.25, 1.57, 45.85], [-10.68, 1.62, 45.8], [-0.09, 6.48, 45.96], [-3.64, 2.93, 45.55], [-13.81, 4.02, 45.36], [-13.02, 1.61, 45.35], [-6.74, 3.04, 45.46], [-8.25, 3.08, 45.26], [-14.12, 6.28, 44.99], [-1.87, 6.4, 44.75], [-4.23, 6.41, 44.93], [-12.94, 3.0, 44.63], [-11.44, 3.34, 44.56], [-10.6, 6.49, 44.53], [-8.71, 1.82, 44.4], [-8.59, 4.27, 44.35], [-1.9, 4.25, 44.25], [-1.96, 1.8, 44.05], [-2.85, 3.04, 44.25], [-15.88, 3.05, 43.8], [-8.2, 6.37, 43.66], [-5.05, 6.42, 43.61], [-6.04, 5.28, 43.47], [-5.93, 0.98, 43.7], [-15.34, 0.87, 43.34], [-15.3, 5.14, 43.19], [-13.49, 2.92, 43.18], [-12.7, 6.26, 43.1], [-11.17, 6.44, 43.12], [-3.75, 3.13, 42.99], [-6.12, 3.12, 42.75], [-9.98, 3.14, 42.72], [-15.77, 6.41, 42.47], [-1.27, 6.4, 42.29], [-10.5, 5.31, 42.31], [-10.86, 1.02, 42.33], [-4.1, 6.46, 42.4], [-1.0, 3.07, 41.76], [-13.28, 1.37, 41.5], [-2.69, 1.41, 41.52], [-2.72, 4.75, 41.47], [-13.39, 4.7, 41.49], [-8.02, 3.13, 41.49], [-7.99, 6.59, 41.46], [-15.03, 6.48, 41.13], [-11.9, 3.1, 40.68], [-5.26, 4.32, 40.69], [-5.28, 1.86, 40.71], [-14.75, 3.06, 40.62], [-0.25, 3.07, 40.41], [-6.05, 6.44, 40.36], [-9.95, 6.44, 40.31], [-12.28, 6.43, 40.12], [-4.82, 3.07, 39.89], [-3.28, 3.07, 39.87], [-2.64, 6.43, 39.79], [-0.69, 1.84, 39.61], [-0.71, 4.31, 39.62], [-10.06, 4.31, 39.46], [-10.06, 1.84, 39.47], [-10.97, 3.08, 39.46], [-7.97, 3.08, 39.18], [-0.06, 6.43, 39.08], [-13.08, 6.43, 38.8], [-13.99, 5.2, 38.8], [-14.0, 0.95, 38.8], [-7.34, 0.94, 38.66], [-7.32, 5.2, 38.64], [-5.39, 3.08, 38.47], [-4.75, 6.44, 38.39], [-3.21, 6.43, 38.37], [-11.77, 3.08, 38.14], [-14.1, 3.07, 37.96], [-1.97, 3.07, 37.9], [-7.78, 6.44, 37.85], [-9.3, 6.45, 37.65], [-2.73, 5.2, 37.58], [-2.76, 0.95, 37.57], [-12.15, 6.42, 37.59], [-9.0, 3.08, 37.04], [-5.33, 1.4, 36.77], [-10.71, 1.39, 36.77], [-10.69, 4.76, 36.77], [-5.35, 4.75, 36.78], [-0.01, 3.07, 36.76], [-0.0, 6.43, 36.78], [-7.04, 6.44, 36.5], [-3.89, 3.09, 35.96], [-13.31, 4.3, 35.96], [-13.28, 1.84, 35.97], [-6.74, 3.06, 35.9], [-8.26, 3.07, 35.69], [-14.06, 6.44, 35.64], [-1.93, 6.44, 35.59], [-4.27, 6.43, 35.4], [-12.83, 3.07, 35.17], [-11.29, 3.07, 35.15], [-10.65, 6.43, 35.07], [-8.7, 1.84, 34.89], [-8.72, 4.31, 34.9], [-2.05, 4.31, 34.74], [-2.04, 1.84, 34.75], [-2.96, 3.08, 34.74], [-15.98, 3.08, 34.46], [-8.07, 6.43, 34.36], [-5.07, 6.43, 34.08], [-5.98, 5.2, 34.08], [-5.98, 0.95, 34.08], [-15.35, 0.94, 33.94], [-15.33, 5.2, 33.92], [-13.4, 3.08, 33.75], [-12.76, 6.44, 33.67], [-11.22, 6.43, 33.65], [-3.76, 3.08, 33.42], [-6.09, 3.07, 33.24], [-9.99, 3.07, 33.18], [-15.79, 6.44, 33.13], [-1.28, 6.41, 32.91], [-10.78, 5.21, 32.85], [-10.74, 0.93, 32.84], [-4.13, 6.39, 32.86], [-0.97, 2.87, 32.24], [-13.39, 1.46, 32.0], [-2.74, 1.35, 32.11], [-2.69, 4.74, 31.9], [-13.28, 4.79, 32.03], [-8.02, 3.02, 31.99], [-8.05, 6.25, 32.15], [-15.02, 6.48, 31.79], [-11.76, 3.1, 31.52], [-5.25, 4.27, 31.3], [-5.35, 1.79, 31.46], [-14.72, 3.23, 31.21], [-0.21, 3.19, 30.94], [-6.13, 6.41, 31.02], [-9.9, 6.46, 30.89], [-12.14, 6.18, 30.15], [-4.91, 2.95, 30.56], [-3.36, 2.89, 30.46], [-2.4, 0.12, 30.11], [-0.43, 2.14, 29.83], [-0.79, 4.51, 30.43], [-10.02, 4.26, 30.03], [-10.11, 1.83, 30.12], [-11.01, 3.06, 30.18], [-8.03, 2.9, 29.66], [-0.08, 6.54, 29.64], [-13.21, 6.45, 29.06], [-14.2, 5.28, 29.08], [-13.96, 1.0, 29.46], [-7.84, 0.6, 29.46], [-7.55, 4.98, 28.83], [-5.61, 2.89, 29.22], [-4.75, 6.52, 29.3], [-3.27, 6.41, 28.91], [-12.01, 3.17, 29.05], [-14.23, 3.05, 28.49], [-2.18, 2.83, 28.46], [-7.84, 6.38, 28.25], [-9.22, 6.45, 27.52], [-3.01, 4.95, 28.56], [-2.97, 0.57, 27.66], [-12.54, 6.56, 27.66], [-10.94, 4.84, 27.89], [-5.33, 4.71, 27.92], [-0.03, 0.21, 27.4], [-6.67, 6.71, 27.31]], "relaxed_positions_A": [[-12.82, 0.0, 7.2], [-12.82, 3.36, 8.63], [-11.22, 6.72, 8.36], [-11.22, 2.11, 8.37], [-11.22, 4.6, 8.37], [-12.82, 6.72, 9.81], [-12.82, 3.36, 10.63], [-12.82, 6.72, 11.86], [-11.22, 3.36, 11.95], [-11.22, 5.4, 11.9], [-11.22, 1.31, 11.9], [-12.82, 3.36, 13.2], [-12.82, 0.0, 13.95], [-12.82, 3.36, 15.26], [-11.22, 0.0, 15.26], [-11.22, 2.05, 15.26], [-11.22, 4.67, 15.26], [-12.82, 0.0, 16.56], [-12.82, 3.36, 17.31], [-12.82, 0.0, 18.62], [-11.22, 3.36, 18.62], [-11.22, 5.41, 18.62], [-11.22, 1.31, 18.62], [-12.82, 3.36, 19.92], [-12.82, 0.0, 20.67], [-12.82, 3.36, 21.96], [-11.23, 6.71, 21.98], [-11.23, 2.04, 21.97], [-11.22, 4.66, 21.96], [-12.81, 6.7, 23.33], [-12.83, 3.36, 24.0], [-12.82, 6.7, 25.43], [-11.24, 3.27, 25.3], [-11.19, 5.41, 25.52], [-11.2, 1.23, 25.44], [-12.85, 3.45, 26.59], [-9.62, 0.0, 7.2], [-9.62, 3.36, 8.63], [-8.01, 6.72, 8.36], [-8.01, 2.11, 8.37], [-8.01, 4.6, 8.37], [-9.61, 6.72, 9.81], [-9.62, 3.36, 10.63], [-9.61, 6.72, 11.86], [-8.01, 3.36, 11.95], [-8.01, 5.4, 11.9], [-8.01, 1.31, 11.9], [-9.61, 3.36, 13.2], [-9.61, 0.0, 13.95], [-9.61, 3.36, 15.26], [-8.01, 0.0, 15.26], [-8.01, 2.05, 15.26], [-8.01, 4.67, 15.26], [-9.61, 0.0, 16.56], [-9.61, 3.36, 17.31], [-9.61, 0.0, 18.62], [-8.01, 3.36, 18.62], [-8.01, 5.41, 18.62], [-8.01, 1.31, 18.62], [-9.61, 3.36, 19.92], [-9.61, 0.0, 20.67], [-9.62, 3.35, 21.97], [-8.02, 6.71, 21.96], [-8.02, 2.04, 21.96], [-8.03, 4.66, 21.95], [-9.64, 6.71, 23.28], [-9.64, 3.34, 24.0], [-9.58, 6.7, 25.32], [-8.04, 3.37, 25.36], [-8.01, 5.41, 25.2], [-8.04, 1.31, 25.27], [-9.66, 3.4, 26.64], [-6.41, 0.0, 7.2], [-6.41, 3.36, 8.63], [-4.81, 6.72, 8.36], [-4.81, 2.11, 8.37], [-4.81, 4.6, 8.37], [-6.41, 6.72, 9.81], [-6.41, 3.36, 10.63], [-6.41, 6.72, 11.86], [-4.81, 3.36, 11.95], [-4.81, 5.4, 11.9], [-4.81, 1.31, 11.9], [-6.41, 3.36, 13.2], [-6.41, 0.0, 13.95], [-6.41, 3.36, 15.26], [-4.81, 0.0, 15.26], [-4.81, 2.05, 15.26], [-4.81, 4.67, 15.26], [-6.41, 0.0, 16.56], [-6.41, 3.36, 17.31], [-6.41, 0.0, 18.62], [-4.81, 3.36, 18.62], [-4.81, 5.41, 18.62], [-4.81, 1.31, 18.62], [-6.41, 3.36, 19.92], [-6.41, 0.0, 20.67], [-6.41, 3.36, 21.95], [-4.79, 0.0, 21.97], [-4.8, 2.06, 21.97], [-4.81, 4.67, 21.94], [-6.4, 6.7, 23.25], [-6.43, 3.38, 23.96], [-6.42, 0.02, 25.27], [-4.81, 3.32, 25.22], [-4.78, 5.45, 25.6], [-4.82, 1.27, 25.29], [-6.4, 3.35, 26.52], [-3.21, 0.0, 7.2], [-3.21, 3.36, 8.63], [-1.6, 6.72, 8.36], [-1.6, 2.11, 8.37], [-1.6, 4.6, 8.37], [-3.2, 6.72, 9.81], [-3.21, 3.36, 10.63], [-3.2, 6.72, 11.86], [-1.6, 3.36, 11.95], [-1.6, 5.4, 11.9], [-1.6, 1.31, 11.9], [-3.2, 3.36, 13.2], [-3.2, 0.0, 13.95], [-3.2, 3.36, 15.26], [-1.6, 0.0, 15.26], [-1.6, 2.05, 15.26], [-1.6, 4.67, 15.26], [-3.2, 0.0, 16.56], [-3.2, 3.36, 17.31], [-3.2, 0.0, 18.62], [-1.6, 3.36, 18.62], [-1.6, 5.41, 18.62], [-1.6, 1.31, 18.62], [-3.2, 3.36, 19.92], [-3.2, 0.0, 20.67], [-3.2, 3.38, 21.95], [-1.6, 0.01, 22.0], [-1.6, 2.06, 21.98], [-1.59, 4.68, 21.95], [-3.21, 6.7, 23.33], [-3.19, 3.44, 23.97], [-3.18, 0.08, 25.46], [-1.6, 3.43, 25.34], [-1.6, 5.49, 25.47], [-1.59, 1.35, 25.29], [-3.25, 3.27, 26.53], [-0.0, 0.0, 7.2], [-0.0, 3.36, 8.63], [-14.42, 6.72, 8.36], [-14.42, 2.11, 8.37], [-14.42, 4.6, 8.37], [-16.02, 6.72, 9.81], [-0.0, 3.36, 10.63], [-0.0, 6.72, 11.86], [-14.42, 3.36, 11.95], [-14.42, 5.4, 11.9], [-14.42, 1.31, 11.9], [0.0, 3.36, 13.2], [0.0, 0.0, 13.95], [0.0, 3.36, 15.26], [-14.42, 0.0, 15.26], [-14.42, 2.05, 15.26], [-14.42, 4.67, 15.26], [0.0, 0.0, 16.56], [0.0, 3.36, 17.31], [0.0, 0.0, 18.62], [-14.42, 3.36, 18.62], [-14.42, 5.41, 18.62], [-14.42, 1.31, 18.62], [0.0, 3.36, 19.92], [0.0, 0.0, 20.67], [-0.0, 3.36, 21.97], [-14.42, 6.72, 21.99], [-14.43, 2.05, 21.98], [-14.42, 4.67, 21.97], [-16.01, 0.0, 23.31], [-0.0, 3.42, 24.02], [-16.02, 0.07, 25.38], [-14.44, 3.4, 25.33], [-14.45, 5.47, 25.42], [-14.38, 1.32, 25.45], [-0.01, 3.34, 26.69], [-9.02, 2.98, 46.57], [-5.25, 1.57, 45.85], [-10.68, 1.62, 45.8], [-0.08, 6.48, 45.97], [-3.63, 2.93, 45.55], [-13.81, 4.01, 45.37], [-13.01, 1.61, 45.36], [-6.73, 3.04, 45.46], [-8.25, 3.07, 45.26], [-14.12, 6.28, 45.0], [-1.87, 6.4, 44.76], [-4.23, 6.41, 44.94], [-12.94, 2.99, 44.64], [-11.44, 3.33, 44.56], [-10.6, 6.49, 44.54], [-8.7, 1.82, 44.4], [-8.59, 4.27, 44.36], [-1.9, 4.24, 44.26], [-1.95, 1.8, 44.06], [-2.85, 3.04, 44.26], [-15.88, 3.05, 43.81], [-8.2, 6.37, 43.67], [-5.04, 6.42, 43.62], [-6.04, 5.28, 43.47], [-5.93, 0.98, 43.71], [-15.33, 0.87, 43.34], [-15.3, 5.14, 43.19], [-13.48, 2.92, 43.18], [-12.7, 6.25, 43.1], [-11.17, 6.44, 43.13], [-3.75, 3.13, 42.99], [-6.12, 3.12, 42.75], [-9.97, 3.13, 42.73], [-15.77, 6.41, 42.48], [-1.27, 6.39, 42.29], [-10.5, 5.31, 42.32], [-10.85, 1.02, 42.34], [-4.1, 6.46, 42.41], [-1.0, 3.07, 41.76], [-13.28, 1.37, 41.5], [-2.69, 1.4, 41.53], [-2.72, 4.75, 41.48], [-13.39, 4.7, 41.5], [-8.01, 3.12, 41.5], [-7.98, 6.58, 41.46], [-15.02, 6.47, 41.14], [-11.89, 3.1, 40.69], [-5.25, 4.31, 40.7], [-5.28, 1.85, 40.71], [-14.75, 3.06, 40.62], [-0.24, 3.07, 40.41], [-6.04, 6.43, 40.36], [-9.94, 6.43, 40.31], [-12.27, 6.42, 40.12], [-4.82, 3.07, 39.9], [-3.27, 3.06, 39.87], [-2.63, 6.43, 39.79], [-0.68, 1.84, 39.61], [-0.71, 4.3, 39.62], [-10.06, 4.31, 39.46], [-10.05, 1.84, 39.47], [-10.97, 3.07, 39.47], [-7.97, 3.07, 39.19], [-0.05, 6.43, 39.08], [-13.08, 6.43, 38.8], [-13.99, 5.2, 38.81], [-13.99, 0.94, 38.8], [-7.34, 0.94, 38.67], [-7.31, 5.2, 38.65], [-5.39, 3.07, 38.48], [-4.75, 6.44, 38.4], [-3.2, 6.43, 38.38], [-11.77, 3.08, 38.15], [-14.1, 3.07, 37.96], [-1.97, 3.07, 37.91], [-7.78, 6.43, 37.86], [-9.29, 6.44, 37.65], [-2.73, 5.2, 37.59], [-2.75, 0.94, 37.58], [-12.14, 6.42, 37.59], [-9.0, 3.07, 37.04], [-5.33, 1.4, 36.78], [-10.7, 1.39, 36.77], [-10.69, 4.76, 36.77], [-5.35, 4.75, 36.78], [-0.01, 3.07, 36.76], [0.0, 6.43, 36.79], [-7.03, 6.43, 36.51], [-3.89, 3.08, 35.96], [-13.3, 4.3, 35.97], [-13.28, 1.84, 35.97], [-6.74, 3.06, 35.9], [-8.25, 3.07, 35.69], [-14.06, 6.43, 35.64], [-1.93, 6.43, 35.59], [-4.26, 6.42, 35.4], [-12.83, 3.07, 35.18], [-11.29, 3.06, 35.15], [-10.65, 6.43, 35.07], [-8.7, 1.84, 34.89], [-8.72, 4.3, 34.9], [-2.05, 4.31, 34.74], [-2.04, 1.84, 34.75], [-2.96, 3.07, 34.75], [-15.98, 3.07, 34.47], [-8.07, 6.43, 34.36], [-5.06, 6.43, 34.08], [-5.98, 5.2, 34.09], [-5.98, 0.94, 34.08], [-15.35, 0.94, 33.95], [-15.33, 5.2, 33.93], [-13.4, 3.07, 33.76], [-12.76, 6.44, 33.68], [-11.22, 6.43, 33.65], [-3.76, 3.08, 33.43], [-6.09, 3.07, 33.24], [-9.98, 3.07, 33.19], [-15.79, 6.43, 33.14], [-1.28, 6.41, 32.9], [-10.78, 5.2, 32.84], [-10.75, 0.92, 32.84], [-4.13, 6.39, 32.86], [-0.96, 2.86, 32.24], [-13.39, 1.46, 32.02], [-2.75, 1.35, 32.12], [-2.69, 4.73, 31.94], [-13.27, 4.78, 32.06], [-8.02, 3.0, 31.98], [-8.05, 6.26, 32.14], [-15.01, 6.47, 31.79], [-11.77, 3.09, 31.51], [-5.25, 4.27, 31.3], [-5.34, 1.79, 31.46], [-14.71, 3.24, 31.2], [-0.2, 3.2, 30.93], [-6.11, 6.41, 31.03], [-9.91, 6.45, 30.9], [-12.12, 6.15, 30.1], [-4.9, 2.95, 30.56], [-3.36, 2.9, 30.46], [-2.4, 0.14, 30.08], [-0.42, 2.16, 29.82], [-0.79, 4.52, 30.43], [-10.01, 4.25, 30.03], [-10.11, 1.82, 30.1], [-11.01, 3.05, 30.17], [-8.03, 2.89, 29.66], [-0.07, 6.55, 29.64], [-13.22, 6.45, 29.04], [-14.22, 5.28, 29.05], [-13.95, 1.0, 29.45], [-7.83, 0.59, 29.46], [-7.55, 4.98, 28.82], [-5.61, 2.89, 29.22], [-4.75, 6.52, 29.29], [-3.28, 6.41, 28.9], [-12.0, 3.16, 29.03], [-14.23, 3.05, 28.5], [-2.19, 2.83, 28.46], [-7.84, 6.37, 28.25], [-9.22, 6.45, 27.51], [-3.01, 4.96, 28.54], [-2.99, 0.57, 27.63], [-12.56, 6.57, 27.62], [-10.95, 4.85, 27.9], [-5.34, 4.7, 27.92], [-0.05, 0.2, 27.4], [-6.67, 6.7, 27.3]], "largest_force_eV_per_A": 0.028}, "notes_on_the_results": {"warnings": ["Ca₅P₃O₁₂F's bare levels, and so the dipole, are those of its partly filled plane, and may be far from a real surface's. So may the line-up, where the crystals hardly bond.", "The joined cell has rearranged, moving an atom of F in Ca₅P₃O₁₂F by 2.9 Å, and another search could end elsewhere.", "The crystals have begun to react or mix, and the values include that. These atoms have lost at least half of their shortest bonds to their own crystal, and are bonded to the other: 1 F of Ca₅P₃O₁₂F (from Ca to Sn)."]}, "run_times": ["structure search with the learned potential PET-MAD and D3 (348 atoms): 2,731 s on 16 vCPUs (AMD EPYC).", "r²SCAN+rVV10 potentials and edges of a bulk crystal in our DFT code, 2 runs (6 to 42 atoms): 6 to 20 s each on 16 vCPUs (AMD EPYC, Intel Xeon).", "HSE06 band edges of a bulk crystal in our DFT code (6 atoms): 5 s on 16 vCPUs (AMD EPYC).", "HSE06 band edges of a bulk crystal in our DFT code (42 atoms): 17 s on 60 vCPUs (AMD EPYC).", "r²SCAN+rVV10 relaxation of a slab in our DFT code (348 atoms): 2,573 s on 60 vCPUs (AMD EPYC).", "r²SCAN+rVV10 single point of a slab in our DFT code (348 atoms): 309 s on 60 vCPUs (AMD EPYC).", "r²SCAN+rVV10 relaxation of a slab in our DFT code, 2 runs (168 to 180 atoms): 282 to 360 s each on 16 vCPUs (AMD EPYC).", "r²SCAN+rVV10 single point of a slab in our DFT code, 2 runs (168 to 180 atoms): 136 to 280 s each on 16 vCPUs (AMD EPYC, Intel Xeon)."]}